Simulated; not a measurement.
{"material": "amorphous Si₄₃Al₃₀Y₂₇ oxynitride with 15% N", "family": "silicate, aluminate and oxynitride glasses", "design": {"Al": 30, "Mg": 0, "Sr": 0, "La": 0, "Y": 27, "Sc": 0, "Ta": 0, "Ti": 0, "nitrogen": 15}, "nominal_atomic_percent": {"Si": 16.57, "Al": 11.56, "Y": 10.4, "O": 52.25, "N": 9.22}, "method": "One small cell of this glass, which a learned potential quenched from the melt. r²SCAN in the DFT code relaxed the atoms without spin, in a cell whose volume the potential had set, and HSE06 was run on the result. A gap lies between a cell's highest filled and lowest empty levels at Γ, so tail and defect states count. The formation energy is from the elements' crystals and O₂ and N₂ molecules, with no correction. The quench is many orders of magnitude faster than any real melt's, and the glass has no hydrogen or pores, so a deposited film may be denser or lighter. This composition may crystallise, unmix or lose nitrogen when it is really melted.", "check_against_measurements": "None of these values has been checked against measurements.", "atoms_in_the_cell": {"Al": 9, "N": 8, "O": 41, "Si": 13, "Y": 9}, "shows_crystalline_order": false, "formation_energy_ev_per_atom": -2.903, "r2scan_gap_ev": 3.824, "hse06_gap_ev": 4.715, "relaxation": {"converged": true, "steps": 7, "energy_change_ev": -0.135, "largest_force_left_ev_per_angstrom": 0.025}, "structure_from_the_learned_potential": {"cubic_cell_side_angstrom": 10.118, "positions_angstrom": {"Al": [[0.234, 1.583, 9.102], [6.74, 2.272, 1.007], [8.918, 8.599, 9.386], [9.327, 9.625, 6.219], [8.808, 5.891, 0.191], [1.646, 8.027, 6.808], [8.921, 2.814, 6.095], [7.814, 3.621, 8.539], [0.948, 4.095, 1.029]], "N": [[5.554, 8.629, 4.754], [6.407, 3.071, 9.522], [6.128, 1.028, 4.199], [6.679, 6.333, 5.932], [5.517, 3.829, 4.807], [7.485, 3.867, 6.764], [9.835, 7.397, 0.383], [2.181, 5.268, 4.863]], "O": [[5.136, 6.378, 9.594], [9.66, 1.196, 5.848], [3.451, 3.145, 0.742], [3.099, 9.105, 3.833], [0.114, 0.118, 2.617], [8.413, 1.836, 1.393], [2.837, 0.437, 0.228], [7.137, 8.036, 9.414], [6.435, 10.115, 6.876], [1.057, 2.356, 0.497], [1.441, 4.184, 2.717], [5.465, 8.051, 1.55], [2.32, 4.037, 7.401], [8.152, 3.019, 4.358], [4.327, 9.098, 8.814], [2.482, 8.027, 0.485], [1.328, 6.848, 2.51], [4.944, 5.096, 7.269], [0.99, 6.389, 7.006], [1.703, 5.471, 0.235], [0.707, 8.861, 5.515], [4.051, 2.235, 7.904], [6.369, 3.186, 2.486], [8.074, 9.274, 1.739], [2.612, 2.141, 5.535], [9.097, 2.445, 8.292], [3.35, 7.844, 6.236], [2.778, 1.561, 2.652], [9.691, 5.898, 4.018], [9.393, 4.578, 1.207], [7.244, 6.038, 1.0], [9.124, 8.566, 7.618], [0.017, 4.158, 6.187], [7.325, 6.852, 3.43], [1.538, 1.521, 7.966], [8.089, 9.224, 4.99], [1.775, 8.92, 8.29], [9.615, 0.126, 9.965], [5.71, 0.861, 0.811], [8.574, 5.265, 8.726], [4.537, 6.6, 4.094]], "Si": [[2.595, 1.829, 1.042], [6.539, 2.648, 4.096], [2.835, 9.14, 9.467], [6.574, 9.917, 5.268], [6.205, 7.192, 0.436], [3.919, 8.031, 4.708], [1.133, 5.57, 3.589], [6.134, 7.016, 4.48], [1.458, 4.945, 6.337], [1.308, 6.955, 0.81], [2.608, 2.4, 7.171], [9.074, 0.386, 1.467], [6.098, 4.653, 6.185]], "Y": [[4.989, 9.864, 2.5], [9.187, 8.111, 3.172], [3.424, 3.556, 3.923], [1.482, 0.541, 4.31], [5.55, 0.91, 8.699], [4.462, 4.232, 9.224], [7.982, 4.79, 2.866], [8.814, 5.994, 6.704], [5.293, 7.392, 7.645]]}}, "structure_relaxed_by_dft": {"cubic_cell_side_angstrom": 10.118, "positions_angstrom": {"Al": [[0.211, 1.592, 9.129], [6.686, 2.279, 1.02], [8.97, 8.594, 9.368], [9.308, 9.649, 6.217], [8.87, 5.903, 0.184], [1.59, 8.024, 6.808], [8.883, 2.822, 6.085], [7.798, 3.631, 8.561], [1.018, 4.091, 1.007]], "N": [[5.564, 8.625, 4.901], [6.38, 3.089, 9.54], [6.169, 1.005, 4.144], [6.645, 6.289, 5.956], [5.479, 3.765, 4.853], [7.465, 3.856, 6.786], [9.889, 7.41, 0.373], [2.157, 5.234, 4.863]], "O": [[5.23, 6.367, 9.58], [9.632, 1.214, 5.827], [3.412, 3.14, 0.722], [3.122, 9.124, 3.853], [0.084, 0.098, 2.6], [8.361, 1.841, 1.417], [2.817, 0.436, 0.191], [7.197, 8.061, 9.415], [6.602, 0.151, 6.861], [1.044, 2.34, 0.512], [1.478, 4.191, 2.698], [5.479, 8.029, 1.517], [2.293, 4.021, 7.384], [8.122, 3.057, 4.352], [4.345, 9.102, 8.776], [2.555, 8.017, 0.473], [1.359, 6.848, 2.505], [4.907, 5.073, 7.276], [0.951, 6.373, 6.995], [1.761, 5.482, 0.231], [0.697, 8.893, 5.507], [4.034, 2.231, 7.901], [6.331, 3.212, 2.494], [8.004, 9.297, 1.787], [2.585, 2.111, 5.546], [9.085, 2.463, 8.343], [3.297, 7.819, 6.239], [2.774, 1.549, 2.639], [9.69, 5.881, 3.955], [9.45, 4.573, 1.174], [7.323, 6.082, 1.017], [9.163, 8.57, 7.605], [10.097, 4.165, 6.175], [7.294, 6.839, 3.45], [1.501, 1.524, 7.971], [8.107, 9.2, 4.972], [1.772, 8.893, 8.297], [9.563, 0.134, 9.979], [5.669, 0.868, 0.81], [8.545, 5.28, 8.741], [4.539, 6.64, 4.102]], "Si": [[2.589, 1.806, 1.03], [6.526, 2.643, 4.079], [2.864, 9.137, 9.448], [6.609, 9.946, 5.269], [6.275, 7.211, 0.422], [3.923, 8.057, 4.746], [1.142, 5.564, 3.562], [6.13, 7.025, 4.529], [1.425, 4.932, 6.336], [1.365, 6.966, 0.809], [2.59, 2.39, 7.183], [9.019, 0.393, 1.485], [6.069, 4.62, 6.198]], "Y": [[5.049, 9.832, 2.48], [9.147, 8.116, 3.159], [3.42, 3.544, 3.973], [1.472, 0.535, 4.275], [5.576, 0.929, 8.664], [4.467, 4.235, 9.243], [8.011, 4.778, 2.835], [8.778, 5.957, 6.719], [5.273, 7.335, 7.623]]}}, "run_times": ["a learned potential's quench at 7 K/ps in LAMMPS, 4 melts to a run, 4 runs (400 to 402 atoms): 3,438 to 3,608 s each on 4 vCPUs (AMD EPYC).", "a learned potential's quench of 6 small cells in LAMMPS (78 atoms): 259 s on 4 vCPUs (AMD EPYC).", "r²SCAN relaxation, 6 runs (78 to 80 atoms): 20 to 69 s each on 16 vCPUs (AMD EPYC, Intel Xeon).", "r²SCAN single point, 6 runs (78 to 80 atoms): 6 to 15 s each on 16 vCPUs (AMD EPYC, Intel Xeon).", "HSE06 single point, 6 runs (78 to 80 atoms): 12 to 22 s each on 16 vCPUs (AMD EPYC, Intel Xeon)."]}